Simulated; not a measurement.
{"property": "nucleation of a metal on a surface: a small cluster, flat against heaped", "metal": "Mn", "atoms": 3, "substrate": "Ag(111)", "series": ["Mn clusters on Ag(111), by the number of atoms", "Clusters of 3 atoms on Ag(111), by the metal", "Clusters of 3 Mn atoms, by the substrate"], "slab": "The slab was cut from the bulk crystal, and its lowest 32 atoms are held. Its cell has 64 atoms.", "method": "Plane-wave PAW DFT, with a dipole correction, a 3×3 k-mesh and 0.15 eV of Gaussian smearing, from which the energies are extrapolated to none. r²SCAN+rVV10 (cutoff 510 eV) chose the structures. RPBE (420 eV) and PBEsol (420 eV) relaxed those again wherever they give a value, with no wider search. Each of these has its own lattice constant. In the DFT code each final energy had a search for lower electronic states with collinear spins, which doesn't try every magnetic order. There is no spin–orbit, zero-point or thermal term, and no vibrations were calculated. The free atom is in each method's lowest state, which needn't be the real atom's.", "search": "The learned potentials PET-MAD-S v1.6.0 and PET-OMat-S v1.0.0 (with D3) relaxed 200 random, grown and altered starts, and any that split or came within 4.3 Å of its periodic image was dropped. r²SCAN+rVV10 at 450 eV on a 2×2 k-mesh shifted off Γ began to relax 12 of their low structures, and went on with 7, of which 3 had the full settings. A potential also chose some of the relaxations' steps, but every structure here ends on DFT's own forces (at most 0.06 eV/Å, or 0.08 in the other relaxed methods).", "definitions": "A cluster is heaped if an atom sits on top of others, or stands over 1.2 Å above one and clearly further from the slab, so an upright one counts. Any other is called flat, and can be tilted, puckered or even three-dimensional. Either may be a saddle. One under which a bond of the slab has parted counts apart, as reacted. Reactions, alloying and defects weren't searched for. But for their difference, the energies are of the lower of flat and heaped, and a positive binding is a gain.", "known_errors": "This method missed our own marks against measurements. In r²SCAN+rVV10, dimers' binding on metals had a median error of 47% (0.09 eV; always guessing the measured median gives 34%), too strong in 6 of 14, with the right sign in 10 of 11 changes over 0.1 eV. Lone atoms' binding, nearly all on metals, had a median error of 26% (0.53 eV; always guessing the measured median gives 15%), too strong in 21 of 26, with the right sign in 48 of 62 changes over 0.1 eV. Whether the flat cluster of six is the lower gave the observed wetting in 50 of 59 pairs, and wrongly said 'wets' in 9 and 'does not wet' in 0, while guessing that metals alone are wetted gets 50. No nitride, silica or passivated face was among these. A search of twice the effort from another seed, on 25 random pairs of this sort, ended over 0.1 eV lower for 8 of 129 structures and as much higher for 1 (by at most 1.2 eV, or 11% of that one's binding against free atoms). It found 6 forms that the first hadn't, and missed 3. With a denser mesh (and a metal one layer thicker) or a wider sheet, the binding per atom of 12 clusters of four against free atoms moved by at most 0.09 eV (2%). Heaped less flat moved by at most 0.11 eV (10% of its mean size), but for one case whose new search missed the lowest heap, by 2.0 eV.", "energies_eV": {"heaped less flat, for the whole cluster (positive if flat is lower)": {"r²SCAN+rVV10": 1.2, "RPBE": 0.81}, "binding per atom, against lone adatoms": {"r²SCAN+rVV10": 0.34, "RPBE": 0.39, "PBEsol": 0.38}, "binding of the last atom, against a lone adatom": {"r²SCAN+rVV10": 0.76, "RPBE": 0.84, "PBEsol": 0.9}, "binding per atom, against free atoms": {"r²SCAN+rVV10": 2.35, "RPBE": 1.8, "PBEsol": 2.68}}, "agreement_on_the_sign": {"heaped less flat, for the whole cluster (positive if flat is lower)": "all 2 methods agree", "binding per atom, against lone adatoms": "all 3 methods agree"}, "changes_of_form": ["In PBEsol the heaped cluster became flat."], "structures_in_r²SCAN+rVV10": {"surface_cell_ang": [[11.53, 0.0], [5.77, 9.99]], "flat": {"shape": "planar", "raised_atoms": 0, "distances_between_neighbours_ang": [2.74, 2.74, 2.86], "each_atom's_nearest_in_the_slab_ang": ["Ag 2.71, Ag 2.73, Ag 2.73", "Ag 2.71, Ag 2.71, Ag 2.75", "Ag 2.71, Ag 2.73, Ag 2.73"], "heights_over_the_clean_slab's_highest_atom_but_H_ang": [2.11, 2.11, 2.11], "largest_move_of_a_slab_atom_but_H_ang": 0.09, "bader_charge_e": 1.23, "atoms'_Hirshfeld_moments_muB": [4.7, -4.7, 4.7], "moment_of_the_cell_muB": 4.7, "work_function_eV": 3.87, "binding_within_the_cluster_lifted_off_and_frozen_eV": 1.97, "binding_of_that_frozen_cluster_to_the_slab_eV": 5.1, "distance_to_its_periodic_image_ang": 8.7, "atoms_from_its_middle_ang": ["Mn -0.04 1.63 0.00", "Mn -1.35 -0.78 0.00", "Mn 1.39 -0.85 0.00"], "nearest_slab_atoms_ang": ["Ag 1.47 0.85 -2.11", "Ag -0.01 -1.75 -2.15", "Ag -1.52 0.86 -2.15", "Ag 2.89 -1.70 -2.11", "Ag -0.02 3.35 -2.11", "Ag -2.91 -1.68 -2.08"]}, "heaped": {"shape": "planar", "raised_atoms": 1, "distances_between_neighbours_ang": [2.66, 2.66, 3.02], "each_atom's_nearest_in_the_slab_ang": ["Ag 4.33", "Ag 2.68, Ag 2.72, Ag 2.72", "Ag 2.68, Ag 2.72, Ag 2.72"], "heights_over_the_clean_slab's_highest_atom_but_H_ang": [4.29, 2.11, 2.11], "largest_move_of_a_slab_atom_but_H_ang": 0.05, "bader_charge_e": 0.99, "atoms'_Hirshfeld_moments_muB": [4.7, -4.8, -4.7], "moment_of_the_cell_muB": -4.7, "work_function_eV": 3.49, "binding_within_the_cluster_lifted_off_and_frozen_eV": 1.91, "binding_of_that_frozen_cluster_to_the_slab_eV": 3.95, "distance_to_its_periodic_image_ang": 8.5, "atoms_from_its_middle_ang": ["Mn 0.00 -0.16 1.45", "Mn 1.51 0.07 -0.73", "Mn -1.51 0.08 -0.73"], "nearest_slab_atoms_ang": ["Ag 2.92 -0.72 -2.86", "Ag -2.92 -0.72 -2.86", "Ag -1.44 1.81 -2.82", "Ag 1.44 1.81 -2.82", "Ag 0.00 -0.74 -2.84"]}}, "lone_adatom": {"binding_against_the_free_atom_eV": {"r²SCAN+rVV10": 2.02, "RPBE": 1.41, "PBEsol": 2.3}, "in_r²SCAN+rVV10": {"each_atom's_nearest_in_the_slab_ang": ["Ag 2.67, Ag 2.67, Ag 2.67"], "heights_over_the_clean_slab's_highest_atom_but_H_ang": [2.03], "largest_move_of_a_slab_atom_but_H_ang": 0.05, "bader_charge_e": 0.56, "atoms'_Hirshfeld_moments_muB": [5.0], "moment_of_the_cell_muB": 5.2, "work_function_eV": 4.0}}, "free_atom's_unpaired_electrons": {"r²SCAN+rVV10": 5.0, "RPBE": 5.0, "PBEsol": 5.0}, "clean_slab_in_r²SCAN+rVV10": {"work_function_eV": 4.53}, "other_runs": "Those of the lone adatom, the clean slab and the other references are in this pair's record of two atoms, and each smaller cluster's in its own.", "run_times": ["search for a cluster's structures on the learned potential PET-MAD-S v1.6.0 (67 atoms): 618 s on 8 vCPUs (AMD EPYC).", "search for a cluster's structures on the learned potential PET-OMat-S v1.0.0 (67 atoms): 135 s on 8 vCPUs (Intel Xeon).", "r²SCAN+rVV10 points of a first look at a cluster (first steps chosen on PET-MAD-S v1.6.0, corrected to them), in the DFT code, 7 runs (67 atoms): 25 to 33 s each on one H100.", "r²SCAN+rVV10 points of a first look at a cluster (first steps chosen on PET-OMat-S v1.0.0, corrected to them), in the DFT code, 5 runs (67 atoms): 21 to 29 s each on one H100.", "r²SCAN+rVV10 points that relax a cluster (first steps chosen on PET-MAD-S v1.6.0, corrected to them), in the DFT code, 4 runs (67 atoms): 37 to 49 s each on one H100.", "r²SCAN+rVV10 points that relax a cluster, with the search for lower states (first steps chosen on PET-MAD-S v1.6.0, corrected to them), in the DFT code (67 atoms): 81 s on one H100.", "r²SCAN+rVV10 points that relax a cluster, with the search for lower states (first steps chosen on PET-OMat-S v1.0.0, corrected to them), in the DFT code, 2 runs (67 atoms): 52 to 73 s each on one H100.", "RPBE points that relax a cluster, with the search for lower states (first steps chosen on PET-MAD-S v1.6.0, corrected to them), in the DFT code (67 atoms): 75 s on one H100.", "PBEsol points that relax a cluster, with the search for lower states (first steps chosen on PET-MAD-S v1.6.0, corrected to them), in the DFT code (67 atoms): 59 s on one H100.", "r²SCAN+rVV10 single points of a cluster lifted off its slab, with the search for lower states, in the DFT code, 2 runs (3 atoms): 12 to 13 s each on one H100.", "RPBE points that relax a cluster, with the search for lower states (first steps chosen on PET-OMat-S v1.0.0, corrected to them), in the DFT code (67 atoms): 60 s on one H100.", "PBEsol points that relax a cluster, with the search for lower states (first steps chosen on PET-OMat-S v1.0.0, corrected to them), in the DFT code (67 atoms): 67 s on one H100."]}